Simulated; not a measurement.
{"material": "P-3m1 AgBiS₂(0001) on P6₃/mmc MoS₂(0001)", "family": "junctions of semiconductors and insulators", "design": {"substrate": "MoS2", "film": "AgBiS2", "fit": 1}, "method": "Our DFT code. r²SCAN+rVV10 with PAW at 480 eV and a dipole correction, on two stoichiometric slabs that meet at one interface, in vacuum. A metal's slab is about 12 Å thick, and another's about 18 to 22 Å, or less in the densest crystals. The learned potential PET-MAD, with D3, thins the strained film, relaxes each slab's far face, and searches the placings of a few stored endings. It moves a magnetic metal, and some other magnets, only as a whole, and those thin as a usual metal does. For up to three pairs of endings, DFT then relaxes up to 6 Å on each side of the interface, with the rest of the film rigid, and the same atoms of each slab alone. The values are those of the pair with the highest work of separation less the cost of its two cuts, which is the potential's less what the bare slabs gain in DFT. Band edges are the unstrained bulk crystals' in HSE06, plus spin–orbit shifts from r²SCAN in VASP where an element is as heavy as Cu (in a magnet, only with Se, Br, Te or I). They are lined up by the atoms' potentials in each slab's middle, and followed to the interface along any field there. Where a metal's carriers enter r²SCAN's own bands, they are read just behind the relaxed atoms. The crystals were relaxed once beforehand in VASP's r²SCAN+rVV10, and PET-MAD ranked their faces.", "check_against_measurements": {"summary": "The valence offsets were compared with published measurements on 103 pairs, whatever face was measured, and the conduction offsets on 40, many of them derived from measured gaps. They were 0.91 and 0.93 eV off (root mean square). Half of the valence offsets were within 0.38 eV, but 19 missed by over 1 eV, and the worst by 3.9 eV. Sorted afterwards, those with a face that is said to be made neutral by a partly filled plane, or with a warning of a field, did no better than predicting no change, and those with a gap of over 6 eV were about 1.2 eV off. The work and the dipole are unchecked. About a fifth of the library was added after this comparison: most of its magnets, ordered alloys and semimetals, every crystal of over 24 atoms, and those with Pr, Nd or a noble gas.", "properties": {"valence offset": {"bar": "missed, with a mean error in a change of 0.92 eV, against a bar of 0.35 and 1.76 for predicting no change", "least_change_taken_as_resolved": "0.95 eV"}, "conduction offset": {"bar": "missed, with a mean error in a change of 0.70 eV, against a bar of 0.35 and 1.42 for predicting no change", "least_change_taken_as_resolved": "0.95 eV"}}}, "no_result": "The band edges of bulk AgBiS₂ couldn't be calculated, so no DFT was run on the interface. The electrons did not reach self-consistency.", "run_times": ["structure search with the learned potential PET-MAD and D3 (180 atoms): 273 s on 16 vCPUs (AMD EPYC).", "r²SCAN+rVV10 potentials and edges of a bulk crystal in our DFT code, 2 runs (6 to 12 atoms): 5 s each on 16 vCPUs (AMD EPYC, Intel Xeon).", "HSE06 band edges of a bulk crystal in our DFT code, 2 runs (6 to 12 atoms): 6 to 21 s each on 16 vCPUs (AMD EPYC, Intel Xeon)."]}